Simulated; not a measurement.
{"series": "The 180° wall on (100), with the tetragonal pattern kept and the polar layers in register, moving so that each oxygen stays within its own tetrahedron of cations, with N in place of O, with a charge of −1, at (0.25, 0.75, 0.25) of the non-polar parent's cell, in a supercell of 192 sites", "what_changes": "the crystal", "about": "These values are gathered from the members' own records, and the series may have further members that aren't given here. A pair of members is compared in the methods that have both. The methods disagree on it if two put it in opposite orders, each by more than any stated margin, and it's otherwise too close to tell if one is within that margin. Signs are counted likewise. A percentage is null where the mean size is within the margin. Agreement between methods doesn't show that they're right.", "quantities": [{"quantity": "the defect's binding energy to the wall, in eV", "methods_and_checks": ["Plane-wave PAW DFT at 0 K in the DFT code. The structures are r²SCAN+rVV10's, and the other methods are single points on those, scaled to their own lattices. No measured binding energy was found. In cells of 1.5 to 2.25 times the area, those of 54 cases in wurtzites changed on average by 7% of their mean size (one more took another form), three in PbTiO₃ by 27% and nine in HfO₂ by 23%."], "members": [{"member": "HfO₂", "note": "A free wall's step shifts one domain by 0.7 Å against the other. The fixed cell hinders that, which favours places midway through a step. The clean barrier in this cell is 12% below that of the same wall in its narrowest cell, for equal areas.", "r²SCAN+rVV10": 0.071, "r²SCAN": 0.06, "PBEsol": 0.065, "LDA": 0.081, "HSE06": 0.073}, {"member": "Hf₀.₅Zr₀.₅O₂ (ordered, in planes that alternate along c)", "note": "A free wall's step shifts one domain by 0.6 Å against the other. The fixed cell hinders that, which favours places midway through a step. The clean barrier in this cell is 11% below that of the same wall in its narrowest cell, for equal areas.", "r²SCAN+rVV10": -0.056, "r²SCAN": -0.056, "PBEsol": -0.041, "LDA": -0.034, "HSE06": -0.035}, {"member": "ZrO₂", "note": "A free wall's step shifts one domain by 0.6 Å against the other. The fixed cell hinders that, which favours places midway through a step. The clean barrier in this cell is 16% below that of the same wall in its narrowest cell, for equal areas.", "r²SCAN+rVV10": 0.104, "r²SCAN": 0.093, "PBEsol": 0.099, "LDA": 0.12, "HSE06": 0.102}], "agreement": {"margin": 0.02, "all methods": {"on_each_member's_sign": {"agree": 3, "disagree": 0}, "on_each_pair's_order": {"agree": 3, "disagree": 0}}, "r²SCAN against r²SCAN+rVV10": {"on_each_member's_sign": {"agree": 3, "disagree": 0}, "on_each_pair's_order": {"agree": 3, "disagree": 0}, "mean_difference": -0.00733, "mean_absolute_difference_as_percent_of_the_mean_size": 9.5, "mean_absolute_difference_in_changes_between_members_as_percent_of_their_mean_size": 6.9}, "PBEsol against r²SCAN+rVV10": {"on_each_member's_sign": {"agree": 3, "disagree": 0}, "on_each_pair's_order": {"agree": 3, "disagree": 0}, "mean_difference": 0.00133, "mean_absolute_difference_as_percent_of_the_mean_size": 11.3, "mean_absolute_difference_in_changes_between_members_as_percent_of_their_mean_size": 13.1}, "LDA against r²SCAN+rVV10": {"on_each_member's_sign": {"agree": 3, "disagree": 0}, "on_each_pair's_order": {"agree": 3, "disagree": 0}, "mean_difference": 0.016, "mean_absolute_difference_as_percent_of_the_mean_size": 20.8, "mean_absolute_difference_in_changes_between_members_as_percent_of_their_mean_size": 7.5}, "HSE06 against r²SCAN+rVV10": {"on_each_member's_sign": {"agree": 3, "disagree": 0}, "on_each_pair's_order": {"agree": 3, "disagree": 0}, "mean_difference": 0.007, "mean_absolute_difference_as_percent_of_the_mean_size": 10.8, "mean_absolute_difference_in_changes_between_members_as_percent_of_their_mean_size": 14.4}}}, {"quantity": "the barrier of the step through the defect, as the mean of its two directions, less the clean wall's, in eV", "methods_and_checks": ["Plane-wave PAW DFT at 0 K in the DFT code. The structures are r²SCAN+rVV10's, and the other methods are single points on those, scaled to their own lattices. These barriers are for a periodic cell, and none has been checked against a measurement. In AlN eight defects' effects on one changed by 100% of their mean size, on average, in a cell of twice the area."], "members": [{"member": "HfO₂", "note": "A free wall's step shifts one domain by 0.7 Å against the other. The fixed cell hinders that, which favours places midway through a step. The clean barrier in this cell is 12% below that of the same wall in its narrowest cell, for equal areas. Switching carries the defect along, and a wall that leaves it behind wasn't calculated.", "r²SCAN+rVV10": -0.005, "r²SCAN": -0.016, "PBEsol": -0.018, "LDA": -0.005, "HSE06": -0.037}, {"member": "Hf₀.₅Zr₀.₅O₂ (ordered, in planes that alternate along c)", "note": "A free wall's step shifts one domain by 0.6 Å against the other. The fixed cell hinders that, which favours places midway through a step. The clean barrier in this cell is 11% below that of the same wall in its narrowest cell, for equal areas. Switching carries the defect along, and a wall that leaves it behind wasn't calculated.", "r²SCAN+rVV10": -0.001, "r²SCAN": -0.013, "PBEsol": -0.01, "LDA": -0.002, "HSE06": -0.03}, {"member": "ZrO₂", "note": "A free wall's step shifts one domain by 0.6 Å against the other. The fixed cell hinders that, which favours places midway through a step. The clean barrier in this cell is 16% below that of the same wall in its narrowest cell, for equal areas. Switching carries the defect along, and a wall that leaves it behind wasn't calculated.", "r²SCAN+rVV10": -0.037, "r²SCAN": -0.045, "PBEsol": -0.048, "LDA": -0.044, "HSE06": -0.061}], "agreement": {"margin": 0.02, "all methods": {"on_each_member's_sign": {"agree": 1, "disagree": 0, "too_close_to_tell": 2}, "on_each_pair's_order": {"agree": 2, "disagree": 0, "too_close_to_tell": 1}}, "r²SCAN against r²SCAN+rVV10": {"on_each_member's_sign": {"agree": 1, "disagree": 0, "too_close_to_tell": 2}, "on_each_pair's_order": {"agree": 2, "disagree": 0, "too_close_to_tell": 1}, "mean_difference": -0.0103, "mean_absolute_difference_as_percent_of_the_mean_size": null, "mean_absolute_difference_in_changes_between_members_as_percent_of_their_mean_size": 11.1}, "PBEsol against r²SCAN+rVV10": {"on_each_member's_sign": {"agree": 1, "disagree": 0, "too_close_to_tell": 2}, "on_each_pair's_order": {"agree": 2, "disagree": 0, "too_close_to_tell": 1}, "mean_difference": -0.011, "mean_absolute_difference_as_percent_of_the_mean_size": null, "mean_absolute_difference_in_changes_between_members_as_percent_of_their_mean_size": 11.1}, "LDA against r²SCAN+rVV10": {"on_each_member's_sign": {"agree": 1, "disagree": 0, "too_close_to_tell": 2}, "on_each_pair's_order": {"agree": 2, "disagree": 0, "too_close_to_tell": 1}, "mean_difference": -0.00267, "mean_absolute_difference_as_percent_of_the_mean_size": null, "mean_absolute_difference_in_changes_between_members_as_percent_of_their_mean_size": 19.4}, "HSE06 against r²SCAN+rVV10": {"on_each_member's_sign": {"agree": 1, "disagree": 0, "too_close_to_tell": 2}, "on_each_pair's_order": {"agree": 2, "disagree": 0, "too_close_to_tell": 1}, "mean_difference": -0.0283, "mean_absolute_difference_as_percent_of_the_mean_size": null, "mean_absolute_difference_in_changes_between_members_as_percent_of_their_mean_size": 22.2}}}, {"quantity": "the highest climb to pass the defect, in the harder direction, less the clean wall's barrier, in eV", "methods_and_checks": ["Plane-wave PAW DFT at 0 K in the DFT code. The structures are r²SCAN+rVV10's, and the other methods are single points on those, scaled to their own lattices. These barriers are for a periodic cell, and none has been checked against a measurement. In AlN eight defects' effects on one changed by 100% of their mean size, on average, in a cell of twice the area."], "members": [{"member": "HfO₂", "note": "A free wall's step shifts one domain by 0.7 Å against the other. The fixed cell hinders that, which favours places midway through a step. The clean barrier in this cell is 12% below that of the same wall in its narrowest cell, for equal areas. Switching carries the defect along, and a wall that leaves it behind wasn't calculated.", "r²SCAN+rVV10": 0.083, "r²SCAN": 0.066, "PBEsol": 0.075, "LDA": 0.098, "HSE06": 0.078}, {"member": "Hf₀.₅Zr₀.₅O₂ (ordered, in planes that alternate along c)", "note": "A free wall's step shifts one domain by 0.6 Å against the other. The fixed cell hinders that, which favours places midway through a step. The clean barrier in this cell is 11% below that of the same wall in its narrowest cell, for equal areas. Switching carries the defect along, and a wall that leaves it behind wasn't calculated.", "r²SCAN+rVV10": 0.124, "r²SCAN": 0.11, "PBEsol": 0.097, "LDA": 0.106, "HSE06": 0.089}, {"member": "ZrO₂", "note": "A free wall's step shifts one domain by 0.6 Å against the other. The fixed cell hinders that, which favours places midway through a step. The clean barrier in this cell is 16% below that of the same wall in its narrowest cell, for equal areas. Switching carries the defect along, and a wall that leaves it behind wasn't calculated.", "r²SCAN+rVV10": 0.115, "r²SCAN": 0.095, "PBEsol": 0.107, "LDA": 0.14, "HSE06": 0.103}], "agreement": {"margin": 0.02, "all methods": {"on_each_member's_sign": {"agree": 3, "disagree": 0}, "on_each_pair's_order": {"agree": 1, "disagree": 0, "too_close_to_tell": 2}}, "r²SCAN against r²SCAN+rVV10": {"on_each_member's_sign": {"agree": 3, "disagree": 0}, "on_each_pair's_order": {"agree": 2, "disagree": 0, "too_close_to_tell": 1}, "mean_difference": -0.017, "mean_absolute_difference_as_percent_of_the_mean_size": 15.8, "mean_absolute_difference_in_changes_between_members_as_percent_of_their_mean_size": 14.6}, "PBEsol against r²SCAN+rVV10": {"on_each_member's_sign": {"agree": 3, "disagree": 0}, "on_each_pair's_order": {"agree": 2, "disagree": 0, "too_close_to_tell": 1}, "mean_difference": -0.0143, "mean_absolute_difference_as_percent_of_the_mean_size": 13.4, "mean_absolute_difference_in_changes_between_members_as_percent_of_their_mean_size": 46.3}, "LDA against r²SCAN+rVV10": {"on_each_member's_sign": {"agree": 3, "disagree": 0}, "on_each_pair's_order": {"agree": 1, "disagree": 0, "too_close_to_tell": 2}, "mean_difference": 0.00733, "mean_absolute_difference_as_percent_of_the_mean_size": 18.0, "mean_absolute_difference_in_changes_between_members_as_percent_of_their_mean_size": 104.9}, "HSE06 against r²SCAN+rVV10": {"on_each_member's_sign": {"agree": 3, "disagree": 0}, "on_each_pair's_order": {"agree": 1, "disagree": 0, "too_close_to_tell": 2}, "mean_difference": -0.0173, "mean_absolute_difference_as_percent_of_the_mean_size": 16.1, "mean_absolute_difference_in_changes_between_members_as_percent_of_their_mean_size": 73.2}}}]}